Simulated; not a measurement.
{"property": "how strain changes a point defect's energies", "host": "wurtzite GaN", "formula": "GaN", "defect": "N on a site of Ga", "symbol": "N_Ga", "method": "Plane-wave PAW DFT, in a supercell of 300 sites with one k-point at Γ, Gaussian smearing of 0.01 eV and no symmetry, at 0 K and without vibrations, dispersion or spin–orbit coupling. Each charge starts from its own lowest site, structure and spin, which a search of many sites, rebonded shapes and random moves had found in r²SCAN and HSE06, without strain. HSE06 relaxed the atoms to 0.005 eV/Å without strain, and to 0.01 at each strain of the series. DD-r²SCAN and r²SCAN each moved the atoms again, without strain. Each method has its own lattice and elastic constants, and its cutoff's middle is 510 eV in HSE06, 570 eV in DD-r²SCAN and 570 eV in r²SCAN. DD-r²SCAN is a dielectric-dependent global hybrid on r²SCAN, whose 18.4% of exact exchange is the inverse of r²SCAN's optical permittivity. G₀W₀ gives only the slope of the host's gap, on r²SCAN's orbitals and lattice and among 6×6×2 k-points, and warned that its gap or screening isn't converged. Each relaxed cell was searched for lower electronic states, with an open shell's net spin held. A strained one starts from the unstrained structure and magnetic order, so another form may come lower under strain. Dipoles come from the stress less the perfect supercell's, averaged over the defect's own symmetry. Charged formation energies have Kumagai and Oba's correction, with r²SCAN's static permittivity and its slope in the strain. Their dipoles take the band edge's own slope, in place of the program's estimated offset.", "known_error": "Against measurements, and as a share of their mean size, HSE06 missed the volumes of 12 dopants in Si, Ge, GaAs and diamond by 20% on average, the pressure shifts of 16 levels in Si, Ge, GaAs and InP by 19%, and the traceless dipoles of 6 defects in Si and diamond by 26%, with every clear sign right. Most of those levels' shifts are largely the band's own. No other host was checked, and so no oxide or nitride.", "definitions": "Strain and stress are positive in tension. The conventional cell's a lies along x and its b in the plane of x and y, and tensors are listed as xx, yy, zz, yz, xz and xy. The elastic dipole is minus the formation energy's slope in the strain, with the atoms' chemical potentials fixed. The relaxation volume is that energy's slope in the pressure, where 1 Å³ is 6.24 meV/GPa. It's the crystal's change of volume at a fixed number of sites. An atom's listed neighbours are only its nearest, and may leave out bonds that are over about a tenth longer. A charged defect's values depend on where its electrons go, and have the Fermi level tied to the valence band's top unless they name the conduction band. Where a strain splits either edge, dipoles and slopes take its mean, while the series takes the highest valence state and the lowest conduction one. Under biaxial strain the crystal is a film on the named plane with a free face, and under uniaxial stress a bar along the named direction with free sides, both by linear elasticity. Slopes are for the printed orientation under each equivalent plane or direction. The series takes at each sign the one that lowers the energy most, as if the defect could turn. Each charge is oriented and turned by itself, so the difference of two charges' printed slopes needn't be a level's. The values hold only for the printed form and its copies under the host's symmetry. Any form on an unlike site or along an unlike bond (basal instead of along c, or the reverse) wasn't strained, though it can lie close in energy and have slopes of the other sign.", "notes": ["By the search it can also take the charge -2, -1 and +3, at which it wasn't strained."], "host_crystal": {"space_group": "P6_3mc", "a_b_c_Å": {"HSE06": [3.185, 3.185, 5.178], "DD-r²SCAN": [3.171, 3.171, 5.157], "r²SCAN": [3.184, 3.184, 5.184]}, "volume_per_atom_Å3": {"HSE06": 11.37, "DD-r²SCAN": 11.23, "r²SCAN": 11.38}, "bulk_modulus_GPa": {"HSE06": 199, "DD-r²SCAN": 209, "r²SCAN": 196}, "elastic_constants_in_HSE06_GPa": {"C11": 368, "C12": 134, "C13": 96, "C33": 402, "C44": 101, "C66": 117}, "band_gap_eV": {"HSE06": 3.22, "DD-r²SCAN": 3.81, "r²SCAN": 2.37}, "gap_under_pressure_meV_per_GPa": {"HSE06": 38.6, "DD-r²SCAN": 37.6, "r²SCAN": 35.7, "G₀W₀": 46.2}, "dipole_to_add_per_unit_charge_for_the_conduction_band_in_HSE06_eV": [5.9, 5.9, 11.2, 0.0, 0.0, 0.0]}, "states": [{"charge": 2, "net_spin_μB": 0, "structure_in_HSE06": {"point_group_within_0.1_Å": "m", "in_words": "One N has 3 N at 1.29 to 1.39 Å, and lies 0.70 Å from a site of Ga, which in the perfect crystal has 4 neighbours at a mean 1.95 Å. The host's other largest moves are N by 0.69 Å, N by 0.42 Å, N by 0.42 Å and Ga by 0.31 Å.", "nearest_atoms_Å": ["N 0.00 0.00 0.00", "N 0.22 0.12 1.26", "N 0.39 -1.16 -0.65", "N -0.81 0.92 -0.65", "Ga 2.45 1.42 2.48"]}, "Bader_charges_and_volumes_in_HSE06": "N +0.12 e and 6.3 Å³; the perfect host's Ga +1.69 e and 9.1 Å³; the perfect host's N -1.69 e and 13.7 Å³", "elastic_dipole_eV": {"HSE06": [9.1, 0.7, -8.7, -0.9, -1.5, 7.2], "DD-r²SCAN": [8.6, 0.4, -9.2, -1.0, -1.7, 7.1], "r²SCAN": [8.4, 0.9, -8.7, -1.0, -1.8, 6.5]}, "relaxation_volume_Å3": {"HSE06": 0.3, "DD-r²SCAN": -0.1, "r²SCAN": 0.2}, "relaxation_volume_with_the_Fermi_level_at_the_conduction_band_Å3": {"HSE06": 12.6, "DD-r²SCAN": 12.0, "r²SCAN": 11.6}, "slopes_of_the_formation_energy": {"meV_per_%_of_biaxial_strain": {"(0 0 1)": {"HSE06": -140, "DD-r²SCAN": -134, "r²SCAN": -134}}, "meV_per_%_of_strain_under_uniaxial_stress": {"[1 0 0], [1 1 0]": {"HSE06": -102, "DD-r²SCAN": -100, "r²SCAN": -95}, "[0 1 0]": {"HSE06": 63, "DD-r²SCAN": 64, "r²SCAN": 55}}}}, {"charge": 1, "net_spin_μB": 1, "structure_in_HSE06": {"point_group_within_0.04_Å": "3m", "in_words": "One N has 3 N at 1.45 Å, and lies 0.38 Å from a site of Ga, which in the perfect crystal has 4 neighbours at a mean 1.95 Å. The host's other largest moves are N by 0.41 Å, N by 0.41 Å and N by 0.41 Å. The largest moments, in μB, are 0.42 on N.", "nearest_atoms_Å": ["N 0.00 0.00 0.00", "N 1.23 -0.71 -0.28", "N -1.23 -0.71 -0.28", "N 0.00 1.43 -0.28"]}, "Bader_charges_and_volumes_in_HSE06": "N +0.08 e and 7.0 Å³", "elastic_dipole_eV": {"HSE06": [-14.5, -14.5, 1.7, 0.0, 0.0, 0.0], "DD-r²SCAN": [-15.2, -15.2, 0.2, 0.0, 0.0, 0.0], "r²SCAN": [-13.6, -13.6, 1.3, 0.0, 0.0, 0.0]}, "relaxation_volume_Å3": {"HSE06": -7.3, "DD-r²SCAN": -7.7, "r²SCAN": -7.0}, "relaxation_volume_with_the_Fermi_level_at_the_conduction_band_Å3": {"HSE06": -1.1, "DD-r²SCAN": -1.7, "r²SCAN": -1.3}, "slopes_of_the_formation_energy": {"meV_per_%_of_biaxial_strain": {"(0 0 1)": {"HSE06": 299, "DD-r²SCAN": 306, "r²SCAN": 278}}, "meV_per_%_of_strain_under_uniaxial_stress": {"[1 0 0], [1 1 0], [0 1 0]": {"HSE06": 102, "DD-r²SCAN": 103, "r²SCAN": 94}}}}, {"charge": 0, "net_spin_μB": 0, "structure_in_HSE06": {"point_group_within_0.1_Å": "3m", "in_words": "One N has 3 N at 1.52 Å, and lies 0.28 Å from a site of Ga, which in the perfect crystal has 4 neighbours at a mean 1.95 Å. The host's other largest moves are N by 0.49 Å, N by 0.39 Å, N by 0.39 Å and N by 0.39 Å.", "nearest_atoms_Å": ["N 0.00 0.00 0.00", "N 1.26 -0.73 -0.42", "N 0.00 1.46 -0.42", "N -1.26 -0.73 -0.42", "N 0.00 0.00 2.72"]}, "Bader_charges_and_volumes_in_HSE06": "N -0.02 e and 8.3 Å³", "elastic_dipole_eV": {"HSE06": [-15.4, -15.4, 7.4, 0.0, 0.0, 0.0], "DD-r²SCAN": [-15.5, -15.5, 7.4, 0.0, 0.0, 0.0], "r²SCAN": [-13.8, -13.8, 7.7, 0.0, 0.0, 0.0]}, "relaxation_volume_Å3": {"HSE06": -6.3, "DD-r²SCAN": -6.0, "r²SCAN": -5.4}, "slopes_of_the_formation_energy": {"meV_per_%_of_biaxial_strain": {"(0 0 1)": {"HSE06": 343, "DD-r²SCAN": 346, "r²SCAN": 313}}, "meV_per_%_of_strain_under_uniaxial_stress": {"[1 0 0], [1 1 0], [0 1 0]": {"HSE06": 117, "DD-r²SCAN": 117, "r²SCAN": 106}}}}], "levels": [{"transition": "(+2/+1)", "above_the_valence_band_eV": {"HSE06": 1.07, "DD-r²SCAN": 1.12, "r²SCAN": 0.45}, "growth_of_its_distance_from_the_valence_band_meV_per_GPa": {"HSE06": -47, "DD-r²SCAN": -48, "r²SCAN": -45}, "growth_of_its_distance_from_the_conduction_band_meV_per_GPa": {"HSE06": 86, "DD-r²SCAN": 85, "r²SCAN": 81}}, {"transition": "(+1/0)", "above_the_valence_band_eV": {"HSE06": 1.84, "DD-r²SCAN": 2.09, "r²SCAN": 1.35}, "growth_of_its_distance_from_the_valence_band_meV_per_GPa": {"HSE06": 7, "DD-r²SCAN": 11, "r²SCAN": 10}, "growth_of_its_distance_from_the_conduction_band_meV_per_GPa": {"HSE06": 32, "DD-r²SCAN": 27, "r²SCAN": 26}}], "agreement_of_the_methods": "Each of the defect's volumes and slopes has 3 methods. Of the 15 that aren't close to zero, they agree on every sign, and their range is a median 9% of the largest size. They agree on the order of the charges' volumes.", "series_in_HSE06": {"hydrostatic_pressure": {"volume_change_%": [-1.5, 0.0, 1.5], "pressure_GPa": [3.09, 0.0, -2.88], "band_gap_eV": [3.341, 3.225, 3.11], "charge_+2": {"change_in_formation_energy_meV": [-4, 0, -16], "the_same_at_the_conduction_band_meV": [228, 0, -246], "mean_distance_from_N_to_its_3_nearest_N_Å": [1.35, 1.353, 1.355]}, "charge_+1": {"change_in_formation_energy_meV": [-148, 0, 125], "the_same_at_the_conduction_band_meV": [-32, 0, 10], "mean_distance_from_N_to_its_3_nearest_N_Å": [1.464, 1.453, 1.446]}, "charge_0": {"change_in_formation_energy_meV": [-122, 0, 111], "mean_distance_from_N_to_its_3_nearest_N_Å": [1.511, 1.519, 1.527]}, "(+2/+1)_above_the_valence_band_eV": [0.928, 1.073, 1.213], "(+1/0)_above_the_valence_band_eV": [1.867, 1.841, 1.827]}, "biaxial_strain_on_(0 0 1)": {"strain_%": [-2.0, -1.0, 0.0, 1.0, 2.0], "stress_GPa": [-9.77, -4.71, 0.0, 4.37, 8.4], "volume_change_per_unit_strain": 1.52, "band_gap_eV": [3.321, 3.282, 3.225, 3.094, 2.944], "rise_of_the_valence_top_beyond_its_mean_slope_meV": [15, 4, 0, 62, 137], "charge_+2": {"change_in_formation_energy_meV": [199, 121, 0, -48, -131], "the_same_at_the_conduction_band_meV": [391, 235, 0, -310, -693], "mean_distance_from_N_to_its_3_nearest_N_Å": [1.352, 1.352, 1.353, 1.353, 1.352]}, "charge_+1": {"change_in_formation_energy_meV": [-632, -308, 0, 346, 674], "the_same_at_the_conduction_band_meV": [-535, -251, 0, 215, 393], "mean_distance_from_N_to_its_3_nearest_N_Å": [1.447, 1.452, 1.453, 1.453, 1.453]}, "charge_0": {"change_in_formation_energy_meV": [-757, -362, 0, 323, 604], "mean_distance_from_N_to_its_3_nearest_N_Å": [1.489, 1.504, 1.519, 1.535, 1.549]}, "(+2/+1)_above_the_valence_band_eV": [0.242, 0.644, 1.073, 1.467, 1.878], "(+1/0)_above_the_valence_band_eV": [1.715, 1.787, 1.841, 1.817, 1.771], "notes": ["At +2%, the two levels of the charge +1 are in reverse order, so it isn't stable at any Fermi level there."]}, "uniaxial_stress_along_[1 0 0]_unless_another_is_named": {"strain_%": [-1.0, 0.0, 1.0], "stress_GPa": [-3.15, 0.0, 3.02], "volume_change_per_unit_strain": 0.52, "band_gap_eV": [3.206, 3.225, 3.166], "rise_of_the_valence_top_beyond_its_mean_slope_meV": [39, 0, 36], "charge_+2": {"direction": ["[0 1 0]", null, "[1 0 0]"], "change_in_formation_energy_meV": [10, 0, -43], "the_same_at_the_conduction_band_meV": [-28, 0, -161], "mean_distance_from_N_to_its_3_nearest_N_Å": [1.352, 1.353, 1.353]}, "charge_+1": {"change_in_formation_energy_meV": [-66, 0, 133], "the_same_at_the_conduction_band_meV": [-85, 0, 74], "mean_distance_from_N_to_its_3_nearest_N_Å": [1.452, 1.453, 1.455]}, "charge_0": {"change_in_formation_energy_meV": [-120, 0, 112], "mean_distance_from_N_to_its_3_nearest_N_Å": [1.514, 1.519, 1.525]}, "(+2/+1)_above_the_valence_band_eV": [0.997, 1.073, 1.249], "(+1/0)_above_the_valence_band_eV": [1.787, 1.841, 1.82]}}, "run_times": ["HSE06 relaxation and search for lower states of the perfect supercell, in the DFT code (300 atoms): 44 s on one H100.", "HSE06 relaxation and search for lower states, in the DFT code, 3 runs (300 atoms): 49 to 50 s each on one H200.", "HSE06 relaxations and searches for lower states under strain of the perfect supercell, in the DFT code, 4 runs (300 atoms): 83 to 145 s each on one H200.", "HSE06 relaxations and searches for lower states under strain, in the DFT code, 3 runs (300 atoms): 336 to 360 s each on one H200.", "DD-r²SCAN relaxation and search for lower states of the perfect supercell, in the DFT code (300 atoms): 58 s on one H200.", "DD-r²SCAN relaxation and search for lower states, in the DFT code, 3 runs (300 atoms): 74 to 89 s each on one H200.", "r²SCAN relaxation and search for lower states of the perfect supercell, in the DFT code (300 atoms): 103 s on 32 vCPUs (AMD EPYC).", "r²SCAN relaxation and search for lower states, in the DFT code, 3 runs (300 atoms): 146 to 316 s each on 32 vCPUs (AMD EPYC)."]}